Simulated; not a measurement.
{"formula": "Y3Ni3In", "space_group": "Cmcm", "property": "Bader charges", "method": {"name": "r²SCAN, with Bader's analysis of the density", "program": "our DFT code", "known_error": "In our tests on over 100 crystals, our DFT code's and VASP's mean charges of an element differed by 0.01 e in the median, and by about 0.3 e at most, in perchlorates, where our DFT code's match a calculation with all the electrons."}, "notes": ["Sites are numbered by element in the order of the structure's list, and are given only where an element's atoms differ by 0.05 e or more.", "A Bader charge is not an oxidation state: in a salt it's usually smaller, and in an alloy it also counts how the atoms share the space.", "Our own script averages the atoms' charges, and gives any maximum of the density on a bond between two like atoms of a non-metal or metalloid to those atoms.", "Electrons between the atoms, as in an electride, count as an atom's unless the density has a maximum there."], "structure": {"cell": {"a": 4.265, "b": 9.876, "c": 13.306}, "sites": [["Y", "4c", 0, 0.016, 0.25], ["Y", "8f", 0, 0.2994, 0.1041], ["Ni", "4c", 0, 0.7234, 0.25], ["Ni", "8f", 0, 0.4047, 0.6007], ["In", "4a", 0, 0, 0]], "relaxed_in": "r²SCAN", "starting_structure": "a guess, made by putting other elements into a structure that a learned potential had relaxed, and scaling its cell"}, "values": {"mean_charges_e": {"Y": 1.51, "Ni": -1.26, "In": -0.75}, "charges_of_unlike_sites_e": {"Ni1": -1.48, "Ni2": -1.15}, "mean_basin_volumes_Å3": {"Y": 16.8, "Ni": 21.4, "In": 25.7}}, "ground_state": {"method": "r²SCAN", "program": "our DFT code", "energy_above_hull_meV_per_atom": 53, "magnetic_order": "none"}, "run_times": {"this_property": ["Our DFT code, r²SCAN single point with Bader charges (14 atoms, 324 k-points): 24 s on 16 vCPUs (Intel Xeon)."]}}